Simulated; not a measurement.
{"title": "A molecule breaks one of a surface atom's bonds (the etchant: HF; the proton's relay: none; the surface: 4H-SiC(0001), with one F on each top Si atom; the site: 1; the bond: to *C (a back bond); the atom's end groups: F₂; the atom's bonds to the solid: 2; the earlier steps: 1 × F₂)", "sort": "a molecule breaks one of a surface atom's bonds", "series": [{"series": "A molecule breaks one of a surface atom's bonds (the proton's relay: none; the surface: 4H-SiC(0001), with one F on each top Si atom; the site: 1; the bond: to *C (a back bond); the atom's end groups: F₂; the atom's bonds to the solid: 2; the earlier steps: 1 × F₂)", "what_changes": "the etchant", "here": "HF"}, {"series": "A molecule breaks one of a surface atom's bonds (the etchant: HF; the proton's relay: none; the atom's end groups: F₂; the atom's bonds to the solid: 2; the earlier steps: 1 × F₂; the kind of bond: one to the solid)", "what_changes": "the surface and its site, and where an atom has unlike bonds the one that breaks", "here": "4H-SiC(0001), with one F on each top Si atom; site 1; (*C)₂SiF₂; bond to *C (a back bond)"}, {"series": "A molecule breaks one of a surface atom's bonds (the etchant: HF; the proton's relay: none; the surface: 4H-SiC(0001), with one F on each top Si atom; the site: 1; the atom's end groups at first: F; the kind of bond: one to the solid; the earlier steps' gas: F₂)", "what_changes": "the number of earlier steps on that atom", "here": "1, (*C)₂SiF₂, bond to *C (a back bond)"}], "method": "The structures were to be converged with r²SCAN+rVV10 on a slab, in VASP 6.6.1, after any search for them with a learned potential.", "no_result": "The step wasn't searched, since the product of the earlier step (*C)₃SiF + F₂(g) → (*C)₂SiF₂ + *CF rearranged as it relaxed. ", "run_times": ["r²SCAN+rVV10 relaxation in VASP, with the learned potential PET-MAD choosing the steps, 2 runs (120 atoms): 373 to 444 s each on 16 vCPUs (AMD EPYC).", "r²SCAN+rVV10 single point in VASP, after a rough start in RPBE, 4 runs (120 to 122 atoms): 179 to 358 s each on 32 vCPUs (AMD EPYC).", "search for the lowest product with the learned potential PET-MAD and D3(BJ), 2 runs (122 atoms): 381 to 435 s each on 16 vCPUs (AMD EPYC).", "r²SCAN+rVV10 relaxation of a molecule in VASP, with the learned potential PET-MAD choosing the steps (2 atoms): 123 s on 8 vCPUs (AMD EPYC).", "r²SCAN+rVV10 single point of a molecule in VASP, after a rough start in RPBE (2 atoms): 95 s on 8 vCPUs (AMD EPYC).", "r²SCAN+rVV10 relaxation in VASP, with the learned potential PET-MAD choosing the steps, 2 runs (122 atoms): 221 to 308 s each on 32 vCPUs (AMD EPYC, Intel Xeon)."]}